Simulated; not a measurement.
{"formula": "LaNiRuAs2", "space_group": "P4/nmm", "property": "Bader charges", "method": {"name": "r²SCAN, with Bader's analysis of the density", "program": "our DFT code", "known_error": "In our tests on over 100 crystals, our DFT code's and VASP's mean charges of an element differed by 0.01 e in the median, and by about 0.3 e at most, in perchlorates, where our DFT code's match a calculation with all the electrons."}, "notes": ["A Bader charge is not an oxidation state: in a salt it's usually smaller, and in an alloy it also counts how the atoms share the space.", "Our own script averages the atoms' charges, and gives any maximum of the density on a bond between two like atoms of a non-metal or metalloid to those atoms.", "Electrons between the atoms, as in an electride, count as an atom's unless the density has a maximum there."], "structure": {"origin_choice": 2, "cell": {"a": 4.283, "c": 9.594}, "sites": [["La", "2c", 0.25, 0.25, 0.2576], ["Ni", "2c", 0.25, 0.25, 0.6116], ["Ru", "2a", 0.75, 0.25, 0], ["As", "2b", 0.75, 0.25, 0.5], ["As", "2c", 0.25, 0.25, 0.8674]], "relaxed_in": "r²SCAN", "starting_structure": "a guess, made by putting other elements into another crystal's structure, and relaxing or resizing it with learned potentials"}, "values": {"mean_charges_e": {"La": 1.56, "Ni": -0.17, "Ru": -0.34, "As": -0.52}, "mean_basin_volumes_Å3": {"La": 20.2, "Ni": 13.2, "Ru": 17.9, "As": 18.4}}, "ground_state": {"method": "r²SCAN", "program": "our DFT code", "energy_above_hull_meV_per_atom": 0, "magnetic_order": "none"}, "run_times": {"this_property": ["Our DFT code, r²SCAN single point with Bader charges (10 atoms, 486 k-points): 35 s on 4 vCPUs (AMD EPYC)."]}}